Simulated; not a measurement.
{"formula": "CaSc2Pd9", "space_group": "R-3m", "property": "orbital make-up of the electronic states", "method": {"name": "r²SCAN, with Löwdin's projections of the states", "program": "our DFT code", "known_error": "In our tests on 61 crystals, our DFT code and VASP agreed within 0.05 eV on a centre and 1 point on a share nine times in ten, but another choice of orbitals often changes a share by 10 to 60% of itself, and typically moves a centre by 0.1 eV, or by 0.3 for an early metal's d and 0.7 for a metal's p."}, "notes": ["Our DFT code projects the states on free atoms' orbitals, made orthogonal by Löwdin's method, and our own script averages over energy, so counts and shares are approximate.", "A shell's centre is the mean energy of the middle 80% of its filled states, over all its element's atoms, and its marks are the means around their 10% and 90% points. Its count includes its share of the bonds, so a formally empty shell has one too.", "Energies are from the Fermi level, and states are counted down to −12 eV, or −17 for Sc 3d. A shell may have gaps between its marks, so its centre is a mean and needn't be a level. Weight in a distant band can pull a mark far out, and the centre too.", "Densities of states are of both spins, and are converged to about 5%, except beside narrow peaks and in dips. Those at the Fermi level are averaged over about 0.1 eV, so beside a steep edge they take in its tail.", "The rest of the states lies in shells that aren't named, such as most elements' outer s, or in no orbital, as between the atoms. Most metals' empty p shells aren't projected on, so their neighbours' counts and shares take in part of that weight.", "The empty d shell of Ca is projected on for the shares, and not for the counts.", "The d shells of Ca and Sc are wide enough to take in part of the neighbours' states, so their weight in the filled states and at the Fermi level can be too high."], "structure": {"cell": {"a": 5.262, "c": 26.262}, "sites": [["Ca", "3a", 0, 0, 0], ["Sc", "6c", 0, 0, 0.1405], ["Pd", "3b", 0, 0, 0.5], ["Pd", "6c", 0, 0, 0.3335], ["Pd", "18h", 0.1644, 0.8356, 0.2462]], "relaxed_in": "r²SCAN", "starting_structure": "a guess, made by putting other elements into a known structure and scaling its cell"}, "values": {"filled_shells": {"Sc 3d": {"electrons_per_atom": 1.6, "centre_eV": -2.52, "lower_mark_eV": -4.5, "upper_mark_eV": -0.6}, "Pd 4d": {"electrons_per_atom": 9.4, "centre_eV": -2.9, "lower_mark_eV": -4.7, "upper_mark_eV": -1.0}}, "states_at_the_fermi_level_per_eV_per_atom": 0.76, "mean_states_per_eV_per_atom_in_ranges_from_the_fermi_level": {"−1.5 to 0 eV": 1.05, "−0.3 to 0 eV": 0.77, "0 to 0.3 eV": 0.62, "0 to 1.5 eV": 0.75}, "shares_at_the_fermi_level_percent": {"Pd 4d": 67, "Sc 3d": 12, "Ca 3d": 2, "the rest": 20}, "states_at_the_fermi_level_per_eV_per_atom_of_its_element": {"Ca 3d": 0.2, "Sc 3d": 0.54, "Pd 4d": 0.67}}, "ground_state": {"method": "r²SCAN", "program": "our DFT code", "energy_above_hull_meV_per_atom": 184, "magnetic_order": "none"}, "notes_on_the_results": {"notes": ["Within 1.5 eV of the Fermi level the density of states, per eV and atom and averaged over about 0.1 eV, is highest (1.87) at −1.30 eV. Within 1.5 eV of the Fermi level it is lowest (0.38) at +0.35 eV."]}, "run_times": {"this_property": ["Our DFT code, r²SCAN single point with density of states, 2 runs (12 atoms, 8×8×8 k-mesh, 15×15×15 k-mesh for the density of states): 41 to 57 s each on 16 vCPUs (Intel Xeon).", "Of these, the runs added for the analysis of the shells (methods run: r²SCAN) used 11 vCPU-minutes.", "Of these, the runs added for the analysis of the Fermi level (methods run: r²SCAN) used 15 vCPU-minutes.", "A calculation may also rest on runs that weren't added for it."]}}